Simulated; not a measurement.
{"subject": "Segregation of Ta to the Σ5 (210)[001] symmetric tilt boundary of Mo (bcc)", "series": ["Guests at the Σ5 (210)[001] symmetric tilt boundary of Mo (bcc), in which the guest changes", "Ta at the grain boundaries of Mo (bcc), in which the boundary changes", "Ta at the Σ5 (210)[001] symmetric tilt boundary of bcc metals, in which the host changes"], "method": "Plane-wave PAW r²SCAN, at a cutoff of 450 eV, with no spin–orbit coupling, zero-point energy or entropy. The periodic cell has 146 sites and one guest for every 0.89 nm² of the boundary, 7.0 Å from its images. Its size is fixed, and its second boundary, whose atoms are held, is 13.1 Å away. The learned potential PET-MAD proposed forms at the boundary from 38 starts. r²SCAN relaxed 7 of those forms, mostly the likeliest to be lowest. The perfect crystal, in a cell of 128 sites, was searched likewise. The starts had the guest both on sites and in holes, and an atom that it replaces goes to the perfect crystal. A guest beside a vacancy wasn't tried, and a large one may lie lower there. Relaxations ran to 0.015 eV/Å, looser than the program's default, on 4 k-points with a Gaussian smearing of 0.25 eV. Each energy is a single point on 24 k-points, at a smearing of 0.15 eV, with a search for lower electronic states, extrapolated to no smearing. In those the program solves a few k-points and interpolates to the rest, which isn't its default, and the search's trials take a coarser mesh. The other cells' meshes are about as dense. The other methods are such single points on r²SCAN's lowest structures, scaled to their own volume of Mo: PBEsol (300 eV, lengths × 0.9932) and RPBE (300 eV, lengths × 1.008). Neighbours are an element's atoms up to 1.25 times as far as its nearest. A segregation energy is a form's energy less that of the guest's lowest form in the perfect crystal, so a negative one means that the boundary binds it. Whether the guest would dissolve or precipitate isn't tested.", "known_errors": "In our tests on 14 cases in metals, twice the area moved the lowest segregation energy by 0.04 eV on average (6% of the mean size, and at most 0.20 eV), and the change in the work of separation by 0.05 eV on average (5% of the mean size, and at most 0.39 eV). Harder searches on other potentials found a form over 0.05 eV lower, in the bulk or at the boundary, in none of 40 random cases, and on the faces in 1 of 40.", "lab_check": "This sort missed its lab check, of segregation energies in metals. Differences between guests' enthalpies in one metal were off by 0.43 eV, or 139% of their measured size. The median of three of our higher-energy boundaries stood for a polycrystal. Ours is the lowest site's energy at 0 K, while a measurement is made hot, and averages over many sites.", "clean_boundary": {"method": "r²SCAN", "crystal": "bcc", "sigma": 5, "disorientation_deg": 36.87, "energy_J_m2": 2.16, "excess_volume_A": 0.24, "work_of_separation_J_m2": 4.6, "roomiest_hole_radius_A": 2.07, "roomiest_hole_radius_in_the_bulk_A": 1.76, "repeat_in_coincidence_cells": 4, "found_by": "A search of 8,089 trials on interatomic potentials, ranked by the learned PET-MAD, varied the grains' slide, the boundary's number of atoms and its repeat, at the crystal's composition. r²SCAN relaxed the lowest candidates, and this is the lowest of those that ended soundly, or the simplest that ties with it. Another form lies within 3% of its energy."}, "in_the_perfect_crystal": [{"form": "in place of Mo", "r²SCAN": {"site_without_the_guest": {"neighbours": "14 Mo at a mean 2.91 Å", "Voronoi_volume_A3": 15.6}, "guest_to_neighbours_A": {"Mo": [2.75, 2.75, 2.75, 2.75, 2.75, 2.75, 2.75, 2.75, 3.15, 3.15, 3.15, 3.15, 3.15, 3.15]}, "guest_Voronoi_volume_A3": 15.9, "largest_move_of_the_host_A": 0.02, "guest_Bader_charge_e": 0.61}}], "at_the_boundary": [{"form": "in place of Mo, 1.4 Å from the plane (the roomiest site)", "such_places_per_nm2": 2.25, "r²SCAN": {"site_without_the_guest": {"neighbours": "15 Mo at a mean 3.06 Å", "Voronoi_volume_A3": 18.1}, "guest_to_neighbours_A": {"Mo": [2.75, 2.81, 2.82, 2.83, 2.9, 2.96, 3.03, 3.1, 3.15, 3.22, 3.25, 3.27, 3.29, 3.31, 3.35]}, "guest_Voronoi_volume_A3": 18.4, "largest_move_of_the_host_A": 0.04, "guest_Bader_charge_e": 0.68, "segregation_energy_eV": -0.13}}, {"form": "in place of Mo, 1.4 Å from the plane", "such_places_per_nm2": 2.25, "r²SCAN": {"site_without_the_guest": {"neighbours": "14 Mo at a mean 3.03 Å", "Voronoi_volume_A3": 17.8}, "guest_to_neighbours_A": {"Mo": [2.75, 2.81, 2.82, 2.82, 2.9, 2.95, 3.02, 3.1, 3.14, 3.22, 3.26, 3.28, 3.29, 3.31, 3.35]}, "guest_Voronoi_volume_A3": 18.4, "largest_move_of_the_host_A": 0.36, "guest_Bader_charge_e": 0.68, "segregation_energy_eV": -0.11}}, {"form": "in place of Mo, 1.5 Å from the plane", "such_places_per_nm2": 2.25, "r²SCAN": {"site_without_the_guest": {"neighbours": "14 Mo at a mean 3.01 Å", "Voronoi_volume_A3": 17.5}, "guest_to_neighbours_A": {"Mo": [2.74, 2.74, 2.76, 2.8, 2.83, 2.89, 2.92, 3.17, 3.2, 3.24, 3.27, 3.28, 3.3, 3.32]}, "guest_Voronoi_volume_A3": 18.0, "largest_move_of_the_host_A": 0.07, "guest_Bader_charge_e": 0.71, "segregation_energy_eV": -0.09}}, {"form": "in place of Mo, 1.5 Å from the plane", "such_places_per_nm2": 2.25, "r²SCAN": {"site_without_the_guest": {"neighbours": "14 Mo at a mean 3.02 Å", "Voronoi_volume_A3": 17.6}, "guest_to_neighbours_A": {"Mo": [2.75, 2.76, 2.76, 2.81, 2.83, 2.88, 2.95, 3.15, 3.2, 3.24, 3.28, 3.29, 3.3, 3.32]}, "guest_Voronoi_volume_A3": 18.1, "largest_move_of_the_host_A": 0.09, "guest_Bader_charge_e": 0.7, "segregation_energy_eV": -0.09}}, {"form": "in place of Mo, 3.7 Å from the plane", "such_places_per_nm2": 2.25, "r²SCAN": {"site_without_the_guest": {"neighbours": "14 Mo at a mean 2.92 Å", "Voronoi_volume_A3": 16.0}, "guest_to_neighbours_A": {"Mo": [2.74, 2.74, 2.75, 2.75, 2.8, 2.81, 2.84, 2.85, 3.06, 3.12, 3.15, 3.16, 3.18, 3.19]}, "guest_Voronoi_volume_A3": 16.3, "largest_move_of_the_host_A": 0.09, "guest_Bader_charge_e": 0.65, "segregation_energy_eV": -0.04}}, {"form": "in place of Mo, 3.7 Å from the plane", "such_places_per_nm2": 2.25, "r²SCAN": {"site_without_the_guest": {"neighbours": "14 Mo at a mean 2.92 Å", "Voronoi_volume_A3": 15.9}, "guest_to_neighbours_A": {"Mo": [2.73, 2.74, 2.75, 2.75, 2.79, 2.81, 2.83, 2.87, 3.06, 3.11, 3.15, 3.15, 3.19, 3.19]}, "guest_Voronoi_volume_A3": 16.3, "largest_move_of_the_host_A": 0.38, "guest_Bader_charge_e": 0.65, "segregation_energy_eV": -0.02}}, {"form": "in place of Mo, 2.5 Å from the plane (the tightest site)", "such_places_per_nm2": 2.25, "r²SCAN": {"site_without_the_guest": {"neighbours": "13 Mo at a mean 2.85 Å", "Voronoi_volume_A3": 15.2}, "guest_to_neighbours_A": {"Mo": [2.65, 2.74, 2.75, 2.78, 2.78, 2.79, 2.79, 2.99, 3.13, 3.17, 3.19, 3.2]}, "guest_Voronoi_volume_A3": 16.9, "largest_move_of_the_host_A": 1.38, "guest_Bader_charge_e": 0.58, "segregation_energy_eV": 0.22}}], "lowest_form": {"segregation_energy_eV": {"r²SCAN": -0.13, "PBEsol": -0.13, "RPBE": -0.13}, "agreement": "The methods agree on the sign. In r²SCAN, PBEsol and RPBE the boundary binds the guest. They span 0.00 eV, or 0% of the largest."}, "cohesion": {"method": "The cell is parted at the weakest cut that was found for the clean boundary (others may be as weak) by 13 Å of vacuum, with a dipole correction, and relaxed. The change in the work of separation is the guest's energy on the faces less that in its lowest form at the boundary (Rice and Wang's measure), so a positive one strengthens it and a negative one embrittles it. This is ideal brittle parting, with no plasticity, and it matters only as far as the guest gathers there. r²SCAN relaxed 10 of the potential's forms on the faces. Some places that would also draw an added Mo atom out of the perfect crystal aren't counted for an added guest.", "lab_check": "This sort passed its lab check, of the sign of a guest's effect on cohesion in metals. Most of those measurements are loose, and the size of the change is unchecked.", "with_the_guest_in_its_lowest_form_on_or_just_under_either_face": {"form": "in place of Mo, 1.8 Å beneath the outermost plane of a face", "r²SCAN": {"site_without_the_guest": {"neighbours": "11 Mo at a mean 2.82 Å", "Voronoi_volume_A3": 15.8}, "guest_to_neighbours_A": {"Mo": [2.63, 2.63, 2.77, 2.77, 2.79, 2.79, 2.8, 2.8, 3.05, 3.14, 3.14, 3.16, 3.22]}, "guest_Voronoi_volume_A3": 16.4, "largest_move_of_the_host_A": 0.09, "guest_Bader_charge_e": 0.66, "change_in_work_function_eV": 0.03, "segregation_energy_eV": -0.02}, "change_in_work_of_separation_eV_per_guest": {"r²SCAN": 0.11, "PBEsol": 0.12, "RPBE": 0.12}, "at_this_coverage": {"r²SCAN": {"J_m2": 0.02, "percent_of_the_clean_work": 0.4}}, "agreement": "The methods agree on the sign. In r²SCAN, PBEsol and RPBE it raises the work of separation of the boundary. They span 0.01 eV, or 8% of the largest."}, "with_the_guest_left_where_that_cut_finds_it": {"form": "in place of Mo, 1.2 Å beneath the outermost plane of a face, though open to the vacuum", "r²SCAN": {"site_without_the_guest": {"neighbours": "10 Mo at a mean 2.86 Å"}, "guest_to_neighbours_A": {"Mo": [2.74, 2.74, 2.76, 2.76, 2.77, 2.77, 3.12, 3.12, 3.14, 3.19]}, "largest_move_of_the_host_A": 0.05, "guest_Bader_charge_e": 0.45, "change_in_work_function_eV": 0.0, "segregation_energy_eV": 0.04}, "change_in_work_of_separation_eV_per_guest": {"r²SCAN": 0.16, "PBEsol": 0.13, "RPBE": 0.17}, "at_this_coverage": {"r²SCAN": {"J_m2": 0.03, "percent_of_the_clean_work": 0.6}}, "agreement": "The methods agree on the sign. In r²SCAN, PBEsol and RPBE it raises the work of this parting, which isn't the easiest. They span 0.04 eV, or 24% of the largest."}}, "structure": {"about": "The lowest form at the boundary, relaxed in r²SCAN, in Å, from the guest outwards. The boundary is normal to z.", "cell": [[12.603, 0.0, 0.0], [0.0, 7.045, 0.0], [0.0, 0.0, 26.192]], "atoms": "Ta 0.00 0.00 0.00; Mo -1.59 -2.05 -0.93; Mo 1.66 -2.03 -1.02; Mo 1.64 2.27 0.33; Mo -1.59 2.31 0.35; Mo -1.56 0.78 -2.32; Mo 1.60 0.78 -2.36; Mo 1.13 -2.38 1.49; Mo -3.10 0.04 -0.08; Mo 3.14 0.06 -0.12; Mo -1.45 -2.36 1.64; Mo 1.59 0.08 2.84; Mo -0.02 2.22 2.40; Mo -1.62 0.11 2.86; Mo 0.02 -1.29 -3.04; Mo 0.03 2.91 -1.67; Mo -0.02 -1.99 3.84; Mo 3.63 -2.37 1.23; Mo 3.12 2.26 2.40; Mo -3.14 2.27 2.40; Mo -3.12 -1.29 -3.07; Mo -3.15 2.92 -1.69; Mo 3.17 -1.30 -3.10; Mo 3.19 2.91 -1.72; Mo 0.02 1.51 -4.46; Mo -3.93 -2.27 1.35; Mo -0.02 0.79 5.10; Mo 3.09 -2.01 3.73; Mo -4.73 -2.00 -1.10; Mo 4.76 2.21 0.31; Mo -4.75 2.27 0.32; Mo 4.75 -1.99 -1.13; Mo -1.55 -3.43 -3.76; Mo -4.71 0.78 -2.37; Mo -3.16 -2.00 3.81; Mo 1.60 -3.43 -3.79; Mo 4.75 0.78 -2.39; Mo -1.55 -0.60 -5.16; Mo 1.60 -0.61 -5.18; Mo 4.73 0.00 2.76; Mo 1.53 2.91 4.43; Mo -4.78 0.04 2.79; Mo -1.59 2.92 4.45; Mo -3.13 1.51 -4.47; Mo 3.17 1.50 -4.49; Mo 3.13 0.78 5.06; Mo -3.17 0.79 5.08; Mo 1.56 -1.30 5.81; Mo -1.60 -1.30 5.82; Mo -6.26 0.10 -0.15; Mo 0.02 -2.71 -5.88; Mo 6.18 -2.37 1.07; Mo -4.70 -3.44 -3.82; Mo 4.75 -3.44 -3.85; Mo -4.70 -0.60 -5.21; Mo 4.70 2.92 4.39; Mo -1.55 2.23 -6.55; Mo -4.73 2.92 4.40; Mo 4.75 -0.60 -5.24; Mo -6.30 2.30 2.37; Mo 1.60 2.23 -6.57; Mo -6.28 -1.30 -3.12; Mo -6.29 2.91 -1.74; Mo -3.13 -2.71 -5.90; Mo 3.17 -2.72 -5.92; Mo 0.02 0.09 -7.27; Mo -0.02 -3.44 6.55; Mo 1.55 1.50 7.20; Mo 6.29 -2.02 3.63; Mo -1.60 1.50 7.22; Mo 4.71 -1.30 5.76; Mo -4.75 -1.29 5.78; Mo -6.28 1.50 -4.51; Mo -3.13 0.09 -7.29; Mo -0.02 -0.60 7.94; Mo 3.18 0.09 -7.32; Mo 3.13 -3.43 6.49; Mo -3.17 -3.43 6.53; Mo 6.28 0.78 5.02; Mo -1.55 -1.99 -8.00; Mo -4.70 2.23 -6.61; Mo 1.60 -1.99 -8.02; Mo 4.75 2.23 -6.63; Mo 3.13 -0.60 7.89; Mo -3.17 -0.60 7.92; Mo 4.71 1.51 7.17; Mo -4.75 1.51 7.18; Mo -6.28 -2.71 -5.93; Mo 0.01 2.92 -8.65; Mo 1.56 -2.71 8.63; Mo -1.59 -2.71 8.64; Mo -1.55 0.78 -9.26; Mo 1.58 0.79 -9.29; Mo -4.70 -1.98 -8.05; Mo 4.75 -1.98 -8.08; Mo -0.02 2.23 9.34; Mo 6.28 -3.43 6.47; Mo -6.28 0.09 -7.34; Mo -3.11 2.93 -8.67; Mo 3.16 2.92 -8.70; Mo 3.13 2.23 9.28; Mo 6.28 -0.60 7.86; Mo -3.17 2.23 9.31; Mo 1.55 0.09 10.03; Mo 4.71 -2.71 8.59; Mo -1.59 0.09 10.05; Mo -4.74 -2.71 8.61; Mo 0.04 -1.30 -10.23; Mo -4.65 0.80 -9.38; Mo 4.74 0.82 -9.47; Mo -3.16 -1.27 -10.27; Mo 3.21 -1.25 -10.31; Mo -0.02 -1.98 10.79; Mo 4.71 0.09 9.98; Mo -4.74 0.09 10.00; Mo -6.27 2.92 -8.71; Mo -1.55 -3.42 -10.70; Mo 3.13 -1.99 10.73; Mo 1.56 -3.47 -10.70; Mo -3.17 -1.99 10.75; Mo 6.28 2.23 9.26; Mo -0.12 1.17 -11.45; Mo 1.58 2.92 11.41; Mo -1.60 2.92 11.42; Mo -2.68 1.16 -11.61; Mo 2.37 1.08 -11.74; Mo 6.30 -1.21 -10.34; Mo -4.68 -3.46 -10.71; Mo -0.01 0.82 12.18; Mo 4.73 -3.50 -10.73; Mo 3.15 0.79 12.00; Mo -3.22 0.80 12.08; Mo 6.29 -1.99 10.71; Mo 4.72 2.92 11.36; Mo -4.76 2.93 11.38; Mo -5.18 1.16 -11.87; Mo 4.86 1.17 -12.03; Mo 1.53 -1.25 13.02; Mo -1.56 -1.21 13.04; Mo 0.01 -3.50 -12.75; Mo 6.28 0.78 11.97; Mo -3.19 -3.46 -12.78; Mo 3.18 -3.47 -12.78; Mo 4.69 -1.30 12.94; Mo -4.71 -1.27 12.97; Mo 6.28 -3.42 -12.79"}, "run_times": ["relaxations with the learned potential PET-MAD, which propose the guest's sites, 3 runs (128 to 146 atoms): 90 to 264 s each on 16 vCPUs (AMD EPYC).", "r²SCAN relaxation, 14 runs (128 to 146 atoms): 153 to 1,600 s each on 8 vCPUs (AMD EPYC, Intel Xeon).", "r²SCAN single point, with a search for lower electronic states, in the DFT code, 4 runs (128 to 146 atoms): 340 to 1,426 s each on 16 vCPUs (AMD EPYC, Intel Xeon).", "r²SCAN single point, with a search for lower electronic states, in the DFT code, 9 runs (128 to 146 atoms): 33 to 72 s each on one H200.", "PBEsol stresses of the perfect crystal, for its lattice, in the DFT code (1 atoms): 5 s on 16 vCPUs (AMD EPYC).", "PBEsol single point, with a search for lower electronic states, in the DFT code, 6 runs (128 to 146 atoms): 21 to 32 s each on one H200.", "PBEsol single point, with a search for lower electronic states, in the DFT code (128 atoms): 144 s on 16 vCPUs (AMD EPYC).", "RPBE stresses of the perfect crystal, for its lattice, in the DFT code (1 atoms): 4 s on 16 vCPUs (AMD EPYC).", "RPBE single point, with a search for lower electronic states, in the DFT code, 6 runs (128 to 146 atoms): 18 to 27 s each on one H200.", "RPBE single point, with a search for lower electronic states, in the DFT code (128 atoms): 100 s on 16 vCPUs (AMD EPYC).", "r²SCAN relaxation, 12 runs (146 to 147 atoms): 13 to 19 s each on one H200.", "r²SCAN single point, with a search for lower electronic states, in the DFT code (146 atoms): 79 s on one H100."]}